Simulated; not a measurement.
{"title": "Ordered monolayers of R–OH (R = octadecyl) on bare β-Ga₂O₃(010)", "method": "Plane-wave PAW DFT in VASP 6.6.1, at 0 K with no vibrations. rev-vdW-DF2 relaxed the structures, and r²SCAN+rVV10, optB88-vdW and BEEF-vdW are single points on those. The three vdW-DFs use VASP's recommended PAW datasets at 500 eV, and r²SCAN+rVV10 harder ones at 600 eV. The single points have real-space projectors, a dipole correction and on a metal a finer mesh of k-points than the relaxations. Smearing is Gaussian, of 0.15 eV on a metal and otherwise 0.03, and energies are extrapolated to none. At each density, rigid molecules with extended chains were packed from random starts, the learned potential PET-MAD-S with D3 relaxed and varied the best of those, and DFT relaxed the lowest few. The free molecule is the lowest of up to four conformers, with its chain extended. A second search on the potential began from the lowest arrangements of the heads and their protons that it had found with ethyl tails.", "known_errors": "This kind of calculation missed our marks against measured monolayers, each of which was compared at its measured density, or else at the one with the lowest energy per molecule. For 33 layers the change of work function was off by 0.5 to 0.6 eV (69 to 87%, by the functional), mostly too negative, which is about as poor as guessing one value. Only 8 of those were measured from a clean face, and there rev-vdW-DF2 was off by 0.4 eV (56%). The tilts of 22 were off by 23° (109%), mostly too large. The thicknesses of 13 were off by 18%, and the densities of 18 by 19%, both mostly too small. The energies are unchecked. A second, harder search of 55 random layers found a packing over 0.1 eV lower for 3 of them, by up to 0.3 eV (16%). It moved their changes of work function, which depend strongly on the packing, by about 0.14 eV (12%) on average, and by up to 1.6 eV. Finer k-points moved 16 layers' energies by at most 0.02 eV (0.3% on average). The layer is a perfect crystal with at most three molecules in its cell, on a flat face. So small a cell can space the heads unevenly, which overstates a layer's crowding. A real layer has disordered chains, domains and pinholes, and may rebuild the face, as thiolates do on Cu, Ag and Au by binding adatoms. The search started from the stated form of the head, with acidic protons free to move, so another form may be lower. No barrier to forming the layer, or to its falling apart, was calculated. The energies leave out the entropy that a gas loses on binding, and any solvent, so they don't by themselves say which density forms. ", "face": {"name": "bare β-Ga₂O₃(010)", "made": "The slab was cut from the bulk crystal, with 6 planes, of which the lowest 2 are held. Its back is bare and relaxed. It keeps the lattice constants of r²SCAN+rVV10, and was relaxed again in each layer's own cell.", "known_error": "The values are for the face as it was prepared, unless a doubt says otherwise. "}, "molecule": {"formula": "C₁₈H₃₈O", "smiles": "OCCCCCCCCCCCCCCCCCC", "R": "octadecyl"}, "equation": "R–OH → RO* + H*", "notation": "* marks what is on the face, and a negative energy is downhill from the clean face and the gas. The H* is on one of the face's anions. A tilt is from the face's normal, and the thickness runs from the clean face's highest atom to each molecule's highest, both other than H, and is averaged over the cell's molecules. The change of work function is that of the vacuum level over the face, against that under the slab. It leaves out band bending.", "layers": [{"molecules_per_nm²": 4.37, "area_per_molecule_Å²": 22.9, "molecules_in_the_cell": 3, "k_points": "2×3", "energy_of_the_equation_per_molecule_eV": {"r²SCAN+rVV10": -3.41, "optB88-vdW": -3.86}, "energy_per_area_in_rev-vdW-DF2_eV_per_nm²": -13.9, "tilt_of_each_tail_degrees": [36, 46, 37], "thickness_Å": 18.8, "gauche_bonds_within_the_cell's_tails": 0, "each_molecule's_bonds_to_the_face_Å": ["O–Ga 1.92", "O–Ga 1.89", "O–Ga 1.93, O–Ga 1.95"], "packings_relaxed_with_the_potential": 476, "DFT's_other_packings_above_it_eV_per_molecule": [0.04, 0.09, 0.14]}, {"molecules_per_nm²": 2.91, "area_per_molecule_Å²": 34.4, "molecules_in_the_cell": 2, "k_points": "2×3", "energy_of_the_equation_per_molecule_eV": {"r²SCAN+rVV10": -3.57, "optB88-vdW": -4.0}, "energy_per_area_in_rev-vdW-DF2_eV_per_nm²": -9.7, "tilt_of_each_tail_degrees": [58, 59], "thickness_Å": 13.7, "gauche_bonds_within_the_cell's_tails": 0, "each_molecule's_bonds_to_the_face_Å": ["O–Ga 1.88", "O–Ga 1.94, O–Ga 2.00"], "packings_relaxed_with_the_potential": 454, "DFT's_other_packings_above_it_eV_per_molecule": [0.09, 0.12, 0.26]}, {"molecules_per_nm²": 1.46, "area_per_molecule_Å²": 68.7, "molecules_in_the_cell": 1, "k_points": "2×3", "energy_of_the_equation_per_molecule_eV": {"r²SCAN+rVV10": -4.05}, "energy_per_area_in_rev-vdW-DF2_eV_per_nm²": -5.6, "tilt_of_each_tail_degrees": [75], "thickness_Å": 7.6, "gauche_bonds_within_the_cell's_tails": 0, "each_molecule's_bonds_to_the_face_Å": ["O–Ga 1.83"], "packings_relaxed_with_the_potential": 230, "DFT's_other_packings_above_it_eV_per_molecule": [0.08, 0.16, 0.28], "notes_on_the_results": {"doubts": ["One of the face's O has moved by 2.0 Å under the layer, and the values include that change of the face."]}}], "between_the_densities": {"molecules_per_nm²_with_the_lowest_energy_per_molecule": {"rev-vdW-DF2": 1.46, "r²SCAN+rVV10": 1.46, "optB88-vdW": 1.46, "BEEF-vdW": 1.46}, "one_density_is_within_0.05_eV_of_the_lowest_in_every_method": true, "energy_of_each_added_molecule_eV": {"from 1.46 to 2.91 per nm²": {"rev-vdW-DF2": -2.8, "optB88-vdW": -3.5, "BEEF-vdW": -2.1}, "from 2.91 to 4.37 per nm²": {"rev-vdW-DF2": -2.8, "optB88-vdW": -3.6, "BEEF-vdW": -2.0}}, "note": "An added molecule's energy is a small difference between two layers, which magnifies their errors several times."}, "structure_of_one_layer": {"molecules_per_nm²": 4.37, "cell_Å": [[2.884, 11.854, 0.0], [-5.797, 0.0, 0.0], [0.0, 0.0, 54.0]], "atoms_Å": ["Ga -2.88 7.38 1.37 held", "Ga -0.05 4.48 1.37 held", "Ga 1.46 10.06 1.40 held", "Ga -4.38 1.80 1.40 held", "O -1.26 7.88 1.00 held", "O -1.66 3.98 1.00 held", "O 1.37 8.22 1.04 held", "O -4.30 3.64 1.04 held", "O -4.34 0.07 1.01 held", "O 1.42 11.79 1.01 held", "Ga -1.46 0.98 2.49 held", "Ga -1.47 10.88 2.49 held", "Ga -2.79 4.06 2.47 held", "Ga -0.13 7.80 2.47 held", "O 0.07 2.01 2.72 held", "O -2.99 9.85 2.72 held", "O -2.98 2.07 2.68 held", "O 0.05 9.79 2.68 held", "O 0.10 5.85 2.57 held", "O -3.03 6.01 2.57 held", "Ga -2.92 6.95 4.20", "Ga -0.01 4.91 4.21", "Ga 1.55 9.96 4.27", "Ga -4.48 1.90 4.27", "O -1.30 7.80 4.10", "O -1.63 4.05 4.10", "O 1.31 7.99 4.14", "O -4.24 3.87 4.15", "O -4.32 -0.01 4.15", "O -1.49 0.02 4.14", "Ga -1.50 1.01 5.70", "Ga -1.44 10.85 5.71", "Ga -2.81 4.02 5.64", "Ga -0.12 7.84 5.64", "O 0.10 1.94 5.79", "O -3.03 9.93 5.79", "O -3.05 2.06 5.72", "O 0.11 9.80 5.71", "O 0.05 5.94 5.72", "O -2.99 5.92 5.71", "Ga -2.96 6.88 7.30", "Ga 0.02 5.01 7.33", "Ga 1.60 9.91 7.35", "Ga -4.55 1.95 7.35", "O -1.39 7.82 7.16", "O -1.55 4.06 7.18", "O 1.35 7.96 7.21", "O -4.28 3.90 7.25", "O -1.41 11.87 7.30", "O -1.53 -0.01 7.28", "Ga -1.79 1.00 8.80", "Ga -1.17 10.83 8.81", "Ga -2.65 4.01 8.71", "Ga -0.31 7.81 8.70", "O -0.10 1.77 8.94", "O -2.88 10.12 8.96", "O -3.16 2.20 8.68", "O 0.20 9.62 8.66", "O 0.19 6.02 8.88", "O -3.13 5.85 8.89", "O -1.68 8.15 10.00", "C -1.57 8.12 11.41", "C -0.14 8.30 11.91", "C -0.07 8.39 13.44", "C 1.35 8.46 13.98", "C 1.41 8.57 15.50", "C 2.83 8.59 16.05", "C 2.90 8.74 17.57", "C 4.33 8.73 18.11", "C 4.41 8.91 19.63", "C 5.84 8.85 20.17", "C 5.93 9.06 21.68", "C 7.36 8.98 22.22", "C 7.44 9.17 23.73", "C 8.87 9.08 24.27", "C 8.94 9.20 25.80", "C 10.34 9.03 26.36", "C 10.40 9.11 27.89", "C 11.81 8.94 28.45", "H -1.98 7.16 11.80", "H -2.20 8.93 11.82", "H 0.48 7.45 11.56", "H 0.29 9.21 11.45", "H -0.60 7.52 13.88", "H -0.64 9.28 13.77", "H 1.91 7.56 13.66", "H 1.88 9.32 13.53", "H 0.85 7.73 15.96", "H 0.87 9.49 15.83", "H 3.35 7.67 15.75", "H 3.40 9.42 15.58", "H 2.41 9.69 17.87", "H 2.31 7.94 18.05", "H 4.92 9.52 17.62", "H 4.81 7.77 17.84", "H 3.80 8.14 20.13", "H 3.95 9.88 19.90", "H 6.29 7.88 19.90", "H 6.46 9.62 19.66", "H 5.30 8.30 22.19", "H 5.48 10.04 21.94", "H 7.80 8.01 21.94", "H 7.98 9.74 21.71", "H 7.00 10.15 24.01", "H 6.81 8.41 24.23", "H 9.49 9.87 23.81", "H 9.32 8.12 23.96", "H 8.53 10.18 26.11", "H 8.27 8.44 26.25", "H 10.75 8.05 26.04", "H 11.02 9.79 25.93", "H 9.98 10.09 28.21", "H 9.73 8.34 28.32", "H 12.23 7.96 28.17", "H 11.83 9.01 29.55", "H 12.49 9.71 28.05", "O 4.30 3.63 10.16", "C 4.69 4.49 11.24", "C 5.80 3.80 12.03", "C 6.48 4.70 13.06", "C 7.50 3.94 13.91", "C 8.31 4.84 14.84", "C 9.34 4.07 15.68", "C 10.15 4.97 16.61", "C 11.18 4.21 17.44", "C 11.98 5.10 18.39", "C 13.02 4.34 19.21", "C 13.83 5.23 20.15", "C 14.85 4.47 20.99", "C 15.69 5.36 21.90", "C 16.67 4.59 22.78", "C 17.53 5.48 23.67", "C 18.51 4.71 24.56", "C 19.38 5.62 25.42", "C 20.38 4.86 26.29", "H 3.83 4.69 11.90", "H 5.06 5.45 10.84", "H 5.39 2.90 12.53", "H 6.57 3.43 11.31", "H 5.73 5.17 13.72", "H 6.99 5.52 12.53", "H 6.97 3.17 14.51", "H 8.19 3.38 13.25", "H 7.63 5.40 15.51", "H 8.84 5.60 14.23", "H 8.81 3.30 16.28", "H 10.02 3.53 15.01", "H 10.66 5.75 16.02", "H 9.46 5.51 17.30", "H 11.88 3.68 16.76", "H 10.68 3.42 18.02", "H 11.29 5.62 19.07", "H 12.49 5.90 17.80", "H 12.52 3.55 19.80", "H 13.71 3.81 18.52", "H 13.14 5.78 20.82", "H 14.36 6.01 19.55", "H 14.32 3.71 21.60", "H 15.52 3.89 20.32", "H 16.25 6.10 21.28", "H 15.02 5.96 22.54", "H 17.33 3.97 22.13", "H 16.11 3.87 23.41", "H 18.10 6.19 23.04", "H 16.87 6.11 24.31", "H 17.94 4.02 25.21", "H 19.15 4.07 23.92", "H 19.93 6.32 24.75", "H 18.74 6.25 26.05", "H 19.87 4.20 27.00", "H 21.02 5.55 26.87", "H 21.05 4.24 25.67", "O -2.87 -0.06 10.02", "C -2.91 0.26 11.42", "C -1.50 0.14 11.99", "C -1.42 0.36 13.50", "C 0.01 0.25 14.03", "C 0.11 0.46 15.54", "C 1.54 0.38 16.08", "C 1.63 0.59 17.59", "C 3.06 0.54 18.12", "C 3.15 0.72 19.64", "C 4.58 0.70 20.18", "C 4.66 0.84 21.70", "C 6.09 0.82 22.24", "C 6.16 0.94 23.76", "C 7.59 0.89 24.31", "C 7.64 0.99 25.83", "C 9.06 0.94 26.40", "C 9.11 1.05 27.92", "C 10.53 1.01 28.48", "H -3.60 -0.45 11.91", "H -3.31 1.29 11.56", "H -1.11 -0.87 11.73", "H -0.85 0.87 11.48", "H -2.07 -0.38 14.02", "H -1.84 1.36 13.75", "H 0.42 -0.74 13.77", "H 0.64 1.00 13.51", "H -0.52 -0.29 16.06", "H -0.33 1.45 15.80", "H 1.97 -0.60 15.81", "H 2.16 1.14 15.56", "H 1.17 1.56 17.85", "H 1.02 -0.18 18.10", "H 3.67 1.32 17.62", "H 3.52 -0.43 17.84", "H 2.56 -0.08 20.14", "H 2.66 1.67 19.92", "H 5.07 -0.25 19.87", "H 5.16 1.51 19.70", "H 4.08 0.03 22.17", "H 4.16 1.78 22.00", "H 6.59 -0.11 21.92", "H 6.67 1.64 21.77", "H 5.68 1.89 24.08", "H 5.57 0.13 24.22", "H 8.19 1.71 23.86", "H 8.07 -0.05 23.98", "H 7.16 1.93 26.16", "H 7.04 0.18 26.27", "H 9.55 -0.01 26.09", "H 9.67 1.75 25.95", "H 8.61 1.99 28.23", "H 8.51 0.23 28.37", "H 11.04 0.08 28.21", "H 10.54 1.09 29.58", "H 11.13 1.85 28.08", "H -2.65 9.23 9.43", "H -4.19 5.92 9.05", "H -0.31 2.61 9.46"]}, "run_times": ["rev-vdW-DF2 relaxation of a molecule in VASP, with the learned potential PET-MAD-S choosing the steps, 2 runs (57 atoms): 377 to 434 s each on 32 vCPUs (AMD EPYC).", "single points of a molecule in VASP, in rev-vdW-DF2, optB88-vdW, BEEF-vdW (57 atoms): 462 s on 32 vCPUs (AMD EPYC).", "single points of a molecule in VASP, in r²SCAN+rVV10 (57 atoms): 810 s on 32 vCPUs (AMD EPYC).", "search over packings with the learned potential PET-MAD-S and D3, 13 runs (78 to 231 atoms): 497 to 4,422 s each on 32 vCPUs (AMD EPYC, Intel Xeon).", "rev-vdW-DF2 relaxation in VASP, with the learned potential PET-MAD-S choosing the steps, 16 runs (60 to 231 atoms): 532 to 3,847 s each on 32 vCPUs (AMD EPYC, Intel Xeon).", "single points in VASP, in rev-vdW-DF2, optB88-vdW, BEEF-vdW, 4 runs (60 to 231 atoms): 1,034 to 2,749 s each on 32 vCPUs (AMD EPYC).", "single points in VASP, in r²SCAN+rVV10, 4 runs (60 to 231 atoms): 4,041 to 11,808 s each on 32 vCPUs (AMD EPYC, Intel Xeon).", "single points in VASP, in rev-vdW-DF2, with spin, 3 runs (117 to 231 atoms): 1,240 to 2,445 s each on 32 vCPUs (AMD EPYC, Intel Xeon).", "search over packings with the learned potential PET-MAD-S and D3, 7 runs (69 to 117 atoms): 211 to 1,052 s each on 16 vCPUs (AMD EPYC, Intel Xeon)."]}